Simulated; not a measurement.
{"formula": "Cs2Al2O(OH)6", "space_group": "Aea2", "property": "orbital make-up of the electronic states", "method": {"name": "r²SCAN, with Löwdin's projections of the states", "program": "our DFT code", "known_error": "In our tests on 61 crystals, our DFT code and VASP agreed within 0.05 eV on a centre and 1 point on a share nine times in ten, but another choice of orbitals often changes a share by 10 to 60% of itself, and typically moves a centre by 0.1 eV, or by 0.3 for an early metal's d and 0.7 for a metal's p."}, "notes": ["Our DFT code projects the states on free atoms' orbitals, made orthogonal by Löwdin's method, and our own script averages over energy, so counts and shares are approximate.", "A shell's centre is the mean energy of the middle 80% of its filled states, over all its element's atoms, and its marks are the means around their 10% and 90% points. Its count includes its share of the bonds, so a formally empty shell has one too.", "What a shell has below the lowest energy that is counted, as in the 2s bands of N, O and F, is left out, so its count can be short.", "Energies are from the valence-band top, and states are counted down to −12 eV, or −17 for Cs 5p. A shell may have gaps between its marks, so its centre is a mean and needn't be a level. Weight in a distant band can pull a mark far out, and the centre too.", "The shares of the highest filled and the lowest empty state are means over any states that are degenerate with them. Those within 0.3 eV can differ, since a flatter band nearby can outweigh that state.", "The empty d shell of Cs isn't projected on, so the other atoms' shares take in part of that weight.", "These states are calculated without spin–orbit coupling, which would split Cs 5p.", "The remaining notes are on the crystal's structure and ground state.", "The gap in r²SCAN is typically 20 to 30% too narrow, by our tests."], "caution": "Some of these results are doubtful; see the notes after them.", "structure": {"cell": {"a": 10.609, "b": 7.831, "c": 10.561}, "sites": [["Cs", "8b", 0.2046, 0.0187, 0], ["Al", "8b", 0.0042, 0.2942, 0.2302], ["O", "4a", 0, 0, 0.7875], ["O", "8b", 0.0354, 0.2236, 0.5683], ["O", "8b", 0.113, 0.3282, 0.81], ["O", "8b", 0.1477, 0.1863, 0.2583], ["H", "8b", 0.0095, 0.3252, 0.9979], ["H", "8b", 0.1185, 0.4497, 0.791], ["H", "8b", 0.2285, 0.2434, 0.2705]], "relaxed_in": "r²SCAN", "starting_structure": "a guess, made by putting other elements into another crystal's structure, and relaxing or resizing it with learned potentials"}, "values": {"filled_shells": {"Cs 5p": {"electrons_per_atom": 5.9, "centre_eV": -5.86, "lower_mark_eV": -6.4, "upper_mark_eV": -4.8}, "Al 3p": {"electrons_per_atom": 0.7, "centre_eV": -3.05, "lower_mark_eV": -6.0, "upper_mark_eV": -1.0}, "O 2p": {"electrons_per_atom": 5.2, "centre_eV": -1.93, "lower_mark_eV": -5.6, "upper_mark_eV": -0.2}, "H 1s": {"electrons_per_atom": 0.3, "centre_eV": -5.36, "lower_mark_eV": -6.3, "upper_mark_eV": -3.6}}, "shares_within_0.3_eV_of_the_valence_band_top_percent": {"O 2p": 96, "Al 3p": 1, "the rest": 3}, "shares_within_0.3_eV_of_the_conduction_band_bottom_percent": {"H 1s": 10, "O 2p": 3, "Al 3p": 1, "the rest": 86}, "shares_of_the_highest_filled_state_percent": {"O 2p": 98, "the rest": 2}, "shares_of_the_lowest_empty_state_percent": {"H 1s": 10, "O 2p": 2, "the rest": 88}}, "ground_state": {"method": "r²SCAN", "program": "our DFT code", "energy_above_hull_meV_per_atom": 0, "magnetic_order": "none"}, "notes_on_the_results": {"notes": ["The highest energy at which Cs 5p holds most of the states is −5.43 eV, with no empty range between that and the next filled states.", "The rest of the states lies in shells that aren't named, such as most elements' outer s, or in no orbital, as between the atoms. At the conduction-band bottom it is so large that the named shells are a poor description. Most metals' empty p shells aren't projected on, so their neighbours' counts and shares take in part of that weight."]}, "run_times": {"this_property": ["Our DFT code, r²SCAN single point with density of states (34 atoms, 48 k-points, 486-point k-mesh for the density of states): 99 s on 16 vCPUs (Intel Xeon)."]}}